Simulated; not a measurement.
{"formula": "Y8CoAl3", "space_group": "P6_3mc", "property": "orbital make-up of the electronic states", "method": {"name": "r²SCAN, with Löwdin's projections of the states", "program": "our DFT code", "known_error": "In our tests on 61 crystals, our DFT code and VASP agreed within 0.05 eV on a centre and 1 point on a share nine times in ten, but another choice of orbitals often changes a share by 10 to 60% of itself, and typically moves a centre by 0.1 eV, or by 0.3 for an early metal's d and 0.7 for a metal's p."}, "notes": ["Our DFT code projects the states on free atoms' orbitals, made orthogonal by Löwdin's method, and our own script averages over energy, so counts and shares are approximate.", "A shell's centre is the mean energy of the middle 80% of its filled states, over all its element's atoms, and its marks are the means around their 10% and 90% points. Its count includes its share of the bonds, so a formally empty shell has one too.", "Energies are from the valence-band top, and states are counted down to −12 eV, or −17 for Y 4d and Al 3p. A shell may have gaps between its marks, so its centre is a mean and needn't be a level. Weight in a distant band can pull a mark far out, and the centre too.", "The shares of the highest filled and the lowest empty state are means over any states that are degenerate with them. Those within 0.3 eV can differ, since a flatter band nearby can outweigh that state.", "The rest of the states lies in shells that aren't named, such as most elements' outer s, or in no orbital, as between the atoms. Most metals' empty p shells aren't projected on, so their neighbours' counts and shares take in part of that weight.", "The d shell of Y is wide enough to take in part of the neighbours' states, so its weight in the filled states can be too high.", "The remaining notes are on the crystal's structure and ground state.", "r²SCAN can choose the wrong magnetic order, or give one to a crystal that really has none."], "caution": "The crystal's structure or ground state is in some doubt; see the notes after the results.", "values": {"filled_shells": {"Y 4d": {"electrons_per_atom": 2.1, "centre_eV": -1.39, "lower_mark_eV": -3.6, "upper_mark_eV": -0.3}, "Co 3d": {"electrons_per_atom": 7.8, "centre_eV": -1.69, "lower_mark_eV": -2.5, "upper_mark_eV": -0.9}, "Al 3p": {"electrons_per_atom": 2.5, "centre_eV": -1.59, "lower_mark_eV": -3.0, "upper_mark_eV": -0.6}}, "shares_within_0.3_eV_of_the_valence_band_top_percent": {"Y 4d": 68, "Al 3p": 13, "Co 3d": 5, "the rest": 14}, "shares_within_0.3_eV_of_the_conduction_band_bottom_percent": {"Y 4d": 72, "Al 3p": 11, "Co 3d": 4, "the rest": 13}, "shares_of_the_highest_filled_state_percent": {"Y 4d": 54, "Al 3p": 25, "Co 3d": 2, "the rest": 19}, "shares_of_the_lowest_empty_state_percent": {"Y 4d": 66, "Co 3d": 12, "Al 3p": 9, "the rest": 13}}, "structure": {"cell": {"a": 10.243, "c": 6.896}, "sites": [["Y", "2a", 0, 0, 0], ["Y", "2b", "1/3", "2/3", 0.1039], ["Y", "6c", 0.1743, 0.8257, 0.7758], ["Y", "6c", 0.4668, 0.5332, 0.4853], ["Co", "2b", "1/3", "2/3", 0.7093], ["Al", "6c", 0.1635, 0.8365, 0.2425]], "relaxed_in": "r²SCAN", "starting_structure": "a guess, made by putting other elements into another crystal's structure, and relaxing or resizing it with learned potentials"}, "ground_state": {"method": "r²SCAN", "program": "our DFT code", "energy_above_hull_meV_per_atom": 0, "magnetic_order": "antiferromagnetic"}, "notes_on_the_results": {"notes": ["The remaining notes are on the crystal's structure and ground state.", "Calculated moments can open a gap as narrow as this crystal's in one that is really a metal, as r²SCAN's do in TaSe₂, though a real gap may also be wider."]}, "run_times": {"this_property": ["Our DFT code, r²SCAN single point with density of states (48 atoms, 48 k-points, 196-point k-mesh for the density of states, spin-polarised): 10 min on 16 vCPUs (AMD EPYC)."]}}